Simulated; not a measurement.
{"formula": "Ca3AlP3", "space_group": "Cmce", "property": "lattice thermal conductivity", "of": {"temperature_K": 300}, "method": {"name": "the phonons' Boltzmann equation with three-phonon, four-phonon and isotope scattering, and wave-like tunnelling between branches, on forces from r²SCAN", "program": "The DFT code, phono3py 4.13 and FourPhonon 1.3, with our own scripts for the force constants", "known_error": "In our test of r²SCAN near 300 K on 44 crystals that are bonded in three dimensions, it lay typically 13% above single crystals' measured values and 50% above polycrystals', and one in ten was off by a factor of 2."}, "notes": ["The crystal is taken as perfectly ordered, and any mixing of its elements on one kind of site, as in a solid solution, would usually lower the conductivity, and greatly if their masses differ widely.", "The conductivity is a mean over directions, for the perfect lattice as it is at 0 K, whether or not that survives to this temperature.", "The force constants were fitted to the forces in 50 randomly displaced supercells, with Born charges found by perturbation theory with r²SCAN.", "The strongest bonds set the cubic forces' share, which says little of a loosely held atom.", "The carriers' medians are weighted by the heat that each mode carries, and that of the free path needn't be the product of the other two. These medians follow whichever modes still carry the heat, so more scattering can raise them.", "Branches are counted from the lowest at each wavevector.", "The phonons' mesh has 210 wavevectors, and a listed mode's share of the heat is that of all its equivalent wavevectors together. The modes nearest Γ also stand for the longer waves that the mesh misses, so their shares, and those of the lowest frequencies, depend on the mesh.", "Tunnelling between branches is in the conductivity, and is left out of the shares of the heat and of the medians.", "An element's sites are numbered in the order in which the structure lists them.", "Wavevectors q are in the reciprocal axes of the conventional cell.", "The remaining notes are on the crystal's structure and ground state.", "The gap in r²SCAN is typically 20 to 30% too narrow, by our tests."], "caution": "The crystal's structure or ground state is in some doubt; see the notes after the results.", "values": {"conductivity_W_per_m_K": 2.9, "conductivity_by_axis_W_per_m_K": {"a": 2.7, "b": 2.7, "c": 3.4}, "isotopically_pure_conductivity_W_per_m_K": 2.9, "conductivity_in_100_nm_grains_W_per_m_K": 2.0, "conductivity_by_axis_within_one_100_nm_grain_W_per_m_K": {"a": 1.9, "b": 2.0, "c": 2.1}, "frequency_below_which_heat_is_carried_in_100_nm_grains_cm-1": {"50%": 66, "90%": 174}, "percent_of_heat_by_the_lowest_three_branches_in_100_nm_grains": 55, "lattice_thermal_diffusivity_mm2_per_s": 1.8, "isochoric_heat_capacity_MJ_per_m3_K": 1.6, "heat_carriers": {"median_free_path_nm": 36, "median_speed_km_per_s": 3.5, "median_lifetime_ps": 9.4, "percent_of_heat_capacity_that_carries_half_the_heat": 0.44}, "frequency_below_which_heat_is_carried_cm-1": {"50%": 53, "90%": 149}, "percent_of_heat_by_frequency_cm-1": {"0 to 40": 38, "40 to 60": 22, "60 to 80": 15, "80 to 100": 8, "100 to 120": 4, "120 to 140": 3, "140 to 160": 3, "160 to 180": 2, "180 to 200": 1, "over 200": 5}, "percent_of_heat_by_branch": {"1": 21, "2": 31, "3": 18, "4": 4, "5": 5, "6": 2, "7 to 84": 20}, "modes_that_carry_the_most_heat": [{"branch": 2, "at": "q = (0, 0, 1/5)", "equivalent_wavevectors": 2, "frequency_cm-1": 22, "speed_km_per_s": 3.8, "lifetime_ps": 110, "percent_of_heat": 6.0}, {"branch": 2, "at": "q = (0, 1/7, 0)", "equivalent_wavevectors": 2, "frequency_cm-1": 29, "speed_km_per_s": 3.7, "lifetime_ps": 59, "percent_of_heat": 4.4}, {"branch": 1, "at": "q = (0, 0, 1/5)", "equivalent_wavevectors": 2, "frequency_cm-1": 21, "speed_km_per_s": 3.6, "lifetime_ps": 91, "percent_of_heat": 4.2}, {"branch": 2, "at": "q = (1/3, 0, 0)", "equivalent_wavevectors": 2, "frequency_cm-1": 22, "speed_km_per_s": 3.5, "lifetime_ps": 71, "percent_of_heat": 3.7}, {"branch": 3, "at": "q = (1/3, 0, 1/5)", "equivalent_wavevectors": 4, "frequency_cm-1": 53, "speed_km_per_s": 6.0, "lifetime_ps": 14, "percent_of_heat": 3.6}, {"branch": 2, "at": "q = (1/3, 1/7, 0)", "equivalent_wavevectors": 4, "frequency_cm-1": 37, "speed_km_per_s": 3.7, "lifetime_ps": 31, "percent_of_heat": 3.4}, {"branch": 3, "at": "q = (0, 1/7, 1/5)", "equivalent_wavevectors": 4, "frequency_cm-1": 60, "speed_km_per_s": 6.1, "lifetime_ps": 9.4, "percent_of_heat": 2.8}, {"branch": 1, "at": "q = (1/3, 0, 1/5)", "equivalent_wavevectors": 4, "frequency_cm-1": 31, "speed_km_per_s": 3.7, "lifetime_ps": 28, "percent_of_heat": 2.7}], "heat_capacity_weighted_anharmonic_linewidth_percent_of_frequency": 1.9, "cubic_forces_at_classical_thermal_displacements_percent_of_harmonic": 18, "four_phonon_percent_of_heat_carrying_phonons_scattering": 7, "tunnelling_percent_of_conductivity": 13}, "structure": {"cell": {"a": 17.89, "b": 6.213, "c": 11.785}, "sites": [["Ca", "8f", 0, 0.1696, 0.1515], ["Ca", "16g", 0.1785, 0.1831, 0.8678], ["Al", "8d", 0.4142, 0, 0], ["P", "8f", 0, 0.2159, 0.3953], ["P", "16g", 0.1596, 0.2135, 0.6213]], "relaxed_in": "r²SCAN", "starting_structure": "a guess, made by putting other elements into another crystal's structure, and relaxing or resizing it with learned potentials"}, "ground_state": {"method": "r²SCAN", "program": "dft", "energy_above_hull_meV_per_atom": 23, "magnetic_order": "none"}, "notes_on_the_results": {"notes": ["The conductivity would be 7% higher without four-phonon scattering, and unchanged in the relaxation-time approximation.", "Our own correction for the longest sound waves, which phono3py's mesh samples poorly, gives 16% of the conductivity.", "The grains' walls are taken to scatter every phonon. The conductivity in grains includes 0.40 W/(m K) of tunnelling, which was calculated again with the walls' scattering added to the modes' widths. The values by axis within one grain include tunnelling.", "Tunnelling isn't calculated again for the mean values without four-phonon scattering and with one isotope of each element, but is held at 0.40 W/(m K).", "By the fitted force constants, the lowest optical mode at Γ is 77 cm⁻¹, moving the atoms mostly along a, with 52% of its kinetic energy on Ca (31% on Ca2 and 21% on Ca1), 38% on P (27% on P2 and 11% on P1) and 10% on Al; and the lowest mode of the waves that double the cell, at q = (0, 0, 1/2), is 49 cm⁻¹, moving the atoms mostly along a, with 52% of its kinetic energy on Ca (34% on Ca2 and 18% on Ca1), 37% on P (25% on P2 and 12% on P1) and 11% on Al. A mode can be low because its atoms are heavy, so these shares needn't show which atom is held most loosely.", "A separate calculation of its harmonic spectrum, by frozen waves, found no imaginary mode at its own wavevectors.", "The remaining notes are on the crystal's structure and ground state.", "The crystal lies 23 meV per atom above another structure of this formula, one built by analogy with a form of Ca₃InP₃, in space group Pnma."]}, "run_times": {"this_property": ["Drawing of randomly displaced supercells: 2 s on 4 vCPUs (Intel Xeon).", "r²SCAN single point, 54 runs: from 8 s (84 atoms, 4 k-points) to 82 s (140 atoms, 2×2×2 k-mesh) on 16 vCPUs, summing to 21 min.", "r²SCAN DFPT permittivity and Born charges with their ground state (28 atoms, 45 k-points, further k-points of its own for the field's response): 1.8 min on 16 vCPUs (AMD EPYC).", "phono3py and FourPhonon, phonon Boltzmann transport with three-phonon scattering and randomly sampled four-phonon processes, after a fit of force constants to given forces (28 atoms, 210 three-phonon q-points): 5.8 min on 16 vCPUs (AMD EPYC).", "Together these used 7.7 vCPU-hours."]}}